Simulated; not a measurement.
{"series": "Paramagnetic defects on a site of O in Hf₀.₅Zr₀.₅O₂ in hafnia's polar orthorhombic form, with Hf and Zr in alternate (001) planes, at the charge +1", "what_changes": "what is there (a small v is a vacancy)", "about": "These values are gathered from the members' own records, and the series may have further members that aren't given here. A pair of members is compared in the methods that have both. The methods disagree on it if two put it in opposite orders, each by more than any stated margin, and it's otherwise too close to tell if one is within that margin. Signs are counted likewise. A percentage is null where the mean size is within the margin. Agreement between methods doesn't show that they're right.", "quantities": [{"quantity": "the principal hyperfine coupling of ¹⁷⁷Hf, for the shell and along the axis where it's largest in HSE06, in MHz", "methods_and_checks": ["These are calculated by DFT in VASP, in HSE06, a dielectric-dependent PBE0, r²SCAN and PBEsol, all at HSE06's static structure, with no spin–orbit coupling. Even in the hybrids, a small isotropic part can be off by tens of per cent or more for that reason, as each record's tests on radicals show. Each cell has one k-point. For the same spin density a coupling goes as 1/S. Against measured couplings, HSE06's median error in size was 7% for nuclei other than transition-metal guests' own, which passed our check, and 39% for those, which missed it: d³ and d⁵ ions were too small, and the d⁷ and d⁸ ions of Co, Ni and Cu too large."], "members": [{"member": "C_O, S = 1/2", "note": "on site 4 of O's 4 kinds (2 Hf and 2 Zr at a mean 2.19 Å in the crystal); a small coupling of Zr is rough; never the lowest charge", "HSE06": 91.6, "DD-PBE0": 91.1, "r²SCAN": 84.1, "PBEsol": 85.6}, {"member": "S_O, S = 1/2", "note": "on site 2 of O's 4 kinds (2 Hf and 1 Zr at a mean 2.11 Å in the crystal); a small coupling of Zr is rough; never the lowest charge", "HSE06": -15.6, "DD-PBE0": -15.0, "r²SCAN": -16.8, "PBEsol": -11.8}, {"member": "v_O, S = 1/2", "note": "on site 1 of O's 4 kinds (1 Hf and 2 Zr at a mean 2.11 Å in the crystal); a small coupling of Zr is rough", "HSE06": 101.0, "DD-PBE0": 102.0, "r²SCAN": 103.0}]}, {"quantity": "the principal hyperfine coupling of ¹⁷O, for the shell and along the axis where it's largest in HSE06, in MHz", "methods_and_checks": ["These are calculated by DFT in VASP, in HSE06, a dielectric-dependent PBE0, r²SCAN and PBEsol, all at HSE06's static structure, with no spin–orbit coupling. Even in the hybrids, a small isotropic part can be off by tens of per cent or more for that reason, as each record's tests on radicals show. Each cell has one k-point. For the same spin density a coupling goes as 1/S. Against measured couplings, HSE06's median error in size was 7% for nuclei other than transition-metal guests' own, which passed our check, and 39% for those, which missed it: d³ and d⁵ ions were too small, and the d⁷ and d⁸ ions of Co, Ni and Cu too large."], "members": [{"member": "C_O, S = 1/2", "note": "on site 4 of O's 4 kinds (2 Hf and 2 Zr at a mean 2.19 Å in the crystal); a small coupling of Zr is rough; never the lowest charge", "HSE06": -51.1, "DD-PBE0": -50.0, "r²SCAN": -58.8, "PBEsol": -43.3}, {"member": "S_O, S = 1/2", "note": "on site 2 of O's 4 kinds (2 Hf and 1 Zr at a mean 2.11 Å in the crystal); a small coupling of Zr is rough; never the lowest charge", "HSE06": -64.0, "DD-PBE0": -62.9, "r²SCAN": -70.4, "PBEsol": -57.7}, {"member": "v_O, S = 1/2", "note": "on site 1 of O's 4 kinds (1 Hf and 2 Zr at a mean 2.11 Å in the crystal); a small coupling of Zr is rough", "HSE06": -18.4, "DD-PBE0": -18.2, "r²SCAN": -20.9, "PBEsol": -15.7}], "agreement": {"margin": 1.0, "all methods": {"on_each_member's_sign": {"agree": 3, "disagree": 0}, "on_each_pair's_order": {"agree": 3, "disagree": 0}}, "DD-PBE0 against HSE06": {"on_each_member's_sign": {"agree": 3, "disagree": 0}, "on_each_pair's_order": {"agree": 3, "disagree": 0}, "mean_difference": 0.8, "mean_absolute_difference_as_percent_of_the_mean_size": 1.8, "mean_absolute_difference_in_changes_between_members_as_percent_of_their_mean_size": 2.0}, "r²SCAN against HSE06": {"on_each_member's_sign": {"agree": 3, "disagree": 0}, "on_each_pair's_order": {"agree": 3, "disagree": 0}, "mean_difference": -5.53, "mean_absolute_difference_as_percent_of_the_mean_size": 12.4, "mean_absolute_difference_in_changes_between_members_as_percent_of_their_mean_size": 11.4}, "PBEsol against HSE06": {"on_each_member's_sign": {"agree": 3, "disagree": 0}, "on_each_pair's_order": {"agree": 3, "disagree": 0}, "mean_difference": 5.6, "mean_absolute_difference_as_percent_of_the_mean_size": 12.6, "mean_absolute_difference_in_changes_between_members_as_percent_of_their_mean_size": 11.2}}}, {"quantity": "the principal hyperfine coupling of ⁹¹Zr, for the shell and along the axis where it's largest in HSE06, in MHz", "methods_and_checks": ["These are calculated by DFT in VASP, in HSE06, a dielectric-dependent PBE0, r²SCAN and PBEsol, all at HSE06's static structure, with no spin–orbit coupling. Even in the hybrids, a small isotropic part can be off by tens of per cent or more for that reason, as each record's tests on radicals show. Each cell has one k-point. For the same spin density a coupling goes as 1/S. Against measured couplings, HSE06's median error in size was 7% for nuclei other than transition-metal guests' own, which passed our check, and 39% for those, which missed it: d³ and d⁵ ions were too small, and the d⁷ and d⁸ ions of Co, Ni and Cu too large."], "members": [{"member": "C_O, S = 1/2", "note": "on site 4 of O's 4 kinds (2 Hf and 2 Zr at a mean 2.19 Å in the crystal); a small coupling of Zr is rough; never the lowest charge", "HSE06": -10.1, "DD-PBE0": -9.9, "r²SCAN": -9.77, "PBEsol": -10.8}, {"member": "S_O, S = 1/2", "note": "on site 2 of O's 4 kinds (2 Hf and 1 Zr at a mean 2.11 Å in the crystal); a small coupling of Zr is rough; never the lowest charge", "HSE06": 7.94, "DD-PBE0": 7.6, "r²SCAN": 8.44, "PBEsol": 6.1}, {"member": "v_O, S = 1/2", "note": "on site 1 of O's 4 kinds (1 Hf and 2 Zr at a mean 2.11 Å in the crystal); a small coupling of Zr is rough", "HSE06": -152.0, "DD-PBE0": -147.0, "r²SCAN": -144.0, "PBEsol": -147.0}], "agreement": {"margin": 1.0, "all methods": {"on_each_member's_sign": {"agree": 3, "disagree": 0}, "on_each_pair's_order": {"agree": 3, "disagree": 0}}, "DD-PBE0 against HSE06": {"on_each_member's_sign": {"agree": 3, "disagree": 0}, "on_each_pair's_order": {"agree": 3, "disagree": 0}, "mean_difference": 1.62, "mean_absolute_difference_as_percent_of_the_mean_size": 3.3, "mean_absolute_difference_in_changes_between_members_as_percent_of_their_mean_size": 3.3}, "r²SCAN against HSE06": {"on_each_member's_sign": {"agree": 3, "disagree": 0}, "on_each_pair's_order": {"agree": 3, "disagree": 0}, "mean_difference": 2.94, "mean_absolute_difference_as_percent_of_the_mean_size": 5.2, "mean_absolute_difference_in_changes_between_members_as_percent_of_their_mean_size": 4.8}, "PBEsol against HSE06": {"on_each_member's_sign": {"agree": 3, "disagree": 0}, "on_each_pair's_order": {"agree": 3, "disagree": 0}, "mean_difference": 0.82, "mean_absolute_difference_as_percent_of_the_mean_size": 4.4, "mean_absolute_difference_in_changes_between_members_as_percent_of_their_mean_size": 4.3}}}]}